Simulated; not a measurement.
{"formula": "Y2AgO4", "space_group": "I4/mmm", "property": "orbital make-up of the electronic states", "method": {"name": "r²SCAN, with Löwdin's projections of the states", "program": "our DFT code", "known_error": "In our tests on 61 crystals, our DFT code and VASP agreed within 0.05 eV on a centre and 1 point on a share nine times in ten, but another choice of orbitals often changes a share by 10 to 60% of itself, and typically moves a centre by 0.1 eV, or by 0.3 for an early metal's d and 0.7 for a metal's p."}, "notes": ["Our DFT code projects the states on free atoms' orbitals, made orthogonal by Löwdin's method, and our own script averages over energy, so counts and shares are approximate.", "A shell's centre is the mean energy of the middle 80% of its filled states, over all its element's atoms, and its marks are the means around their 10% and 90% points. Its count includes its share of the bonds, so a formally empty shell has one too.", "What a shell has below the lowest energy that is counted, as in the 2s bands of N, O and F, is left out, so its count can be short.", "Energies are from the Fermi level, and states are counted down to −12 eV. A shell may have gaps between its marks, so its centre is a mean and needn't be a level. Weight in a distant band can pull a mark far out, and the centre too.", "Densities of states are of both spins, and are converged to about 5%, except beside narrow peaks and in dips. Those at the Fermi level are averaged over about 0.1 eV, so beside a steep edge they take in its tail.", "The rest of the states lies in shells that aren't named, such as most elements' outer s, or in no orbital, as between the atoms. Most metals' empty p shells aren't projected on, so their neighbours' counts and shares take in part of that weight.", "The d shell of Y is wide enough to take in part of the neighbours' states, so its weight in the filled states and at the Fermi level can be too high."], "caution": "The crystal's structure or ground state is in some doubt; see the notes after the results.", "structure": {"cell": {"a": 4.021, "c": 11.5}, "sites": [["Y", "4e", 0, 0, 0.345], ["Ag", "2a", 0, 0, 0], ["O", "4c", 0, 0.5, 0], ["O", "4d", 0, 0.5, 0.25]], "relaxed_in": "r²SCAN", "starting_structure": "a guess, made by putting other elements into a known structure and scaling its cell"}, "values": {"filled_shells": {"Y 4d": {"electrons_per_atom": 1.2, "centre_eV": -3.88, "lower_mark_eV": -5.6, "upper_mark_eV": -2.4}, "Ag 4d": {"electrons_per_atom": 9.3, "centre_eV": -4.75, "lower_mark_eV": -6.9, "upper_mark_eV": -1.9}, "O 2p": {"electrons_per_atom": 5.0, "centre_eV": -3.46, "lower_mark_eV": -6.2, "upper_mark_eV": -1.8}}, "states_at_the_fermi_level_per_eV_per_atom": 0.074, "mean_states_per_eV_per_atom_in_ranges_from_the_fermi_level": {"−1.5 to 0 eV": 0.15, "−0.3 to 0 eV": 0.082, "0 to 0.3 eV": 0.067, "0 to 1.5 eV": 0.057}, "shares_at_the_fermi_level_percent": {"O 2p": 43, "Ag 4d": 42, "Y 4d": 1, "the rest": 14}, "states_at_the_fermi_level_per_eV_per_atom_of_its_element": {"Y 4d": 0.003, "Ag 4d": 0.21, "O 2p": 0.056}}, "ground_state": {"method": "r²SCAN", "program": "our DFT code", "energy_above_hull_meV_per_atom": 121, "magnetic_order": "none"}, "repeats": [{"of": "the analysis of the shells", "report": ["Our own script projected VASP's r²SCAN states of our DFT code's structure on free atoms' orbitals, made orthogonal by Löwdin's method, so counts and shares are approximate.", "Filled states per atom, of the shells that this analysis covers, with their centre, and in brackets their mean energies around the 10% and the 90% mark: Y 4d, 1.2 electrons at −3.86 eV (−5.60 to −2.39); Ag 4d, 9.3 electrons at −4.73 eV (−6.93 to −1.90); O 2p, 5.0 electrons at −3.45 eV (−6.16 to −1.81).", "Energies are from the Fermi level, and states are counted down to −12 eV. A shell may have gaps between its marks, and a little weight in a distant band can pull either one far out. The d shell of Y is wide enough to take in part of its neighbours' states, so its count can be too high."]}, {"of": "the analysis of the Fermi level", "report": ["Our own script projected VASP's r²SCAN states of our DFT code's structure on free atoms' orbitals, made orthogonal by Löwdin's method, so counts and shares are approximate.", "States at the Fermi level, per eV and per atom of each element: Y 4d 0.003, Ag 4d 0.217 and O 2p 0.056. So the states there are 1% Y 4d, 42% Ag 4d, 43% O 2p and 13% in other orbitals.", "All the states, of both spins, per eV and atom: 0.073 at the Fermi level. Below it they average 0.082 over 0.3 eV and 0.154 over 1.5 eV, and above it 0.067 and 0.057.", "Within 1.5 eV of the Fermi level, and averaged over about 0.1 eV, that density is highest (0.68) at −1.45 eV. It is lowest (0.047) at the upper end of that range."]}], "notes_on_the_results": {"notes": ["Within 1.5 eV of the Fermi level the density of states, per eV and atom and averaged over about 0.1 eV, is highest (0.67) at −1.45 eV. Within 1.5 eV of the Fermi level it is lowest (0.047) at the upper end of that range.", "The remaining notes are on the crystal's structure and ground state.", "By the formula's charges, there are holes on its Ag or its anions, which r²SCAN may spread too far. So the real crystal may have moments or a gap, as most other salts with such holes do in our calculations."]}, "run_times": {"this_property": ["Our DFT code, r²SCAN single point with density of states (7 atoms, 9×9×9 k-mesh, 17×17×17 k-mesh for the density of states): 13 s on 16 vCPUs (AMD EPYC)."]}}